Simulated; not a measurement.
{"material": "Fm-3m AcH₂(111) on P-62m CaAgAs(10-10)", "family": "metals on semiconductors and insulators", "design": {"substrate": "CaAgAs", "film": "AcH2", "fit": 1}, "method": "One abrupt interface between two stoichiometric slabs in vacuum, at 0 K, with the film strained to the substrate. Indices are on the axes of each space group's standard setting. Each crystal was relaxed beforehand in r²SCAN+rVV10 in VASP. The learned potential PET-MAD ranked its faces and endings, and with D3 chose the arrangement, and but for magnetic metals and some other magnets set the film's thinning and inner displacements and each slab's far face, which DFT holds as they are. r²SCAN+rVV10 in our DFT code (PAW, 480 eV, dipole correction) relaxed up to 6 Å on each side of the interface, and the same atoms of each slab alone, for up to three pairs of endings. The values are those of the pair with the highest work of separation less the cost of its two cuts, which is the potential's less what the bare slabs gain in DFT. Band edges are those of the unstrained bulk crystals in HSE06, plus any spin–orbit shift, lined up by the atoms' potentials in each slab's middle, and followed to the interface along any field there. The spin–orbit shifts of CaAgAs are HSE06's own, on that build. They're how far the whole zone's edges move, against the mean potential, when the coupling is turned on.", "check_against_measurements": {"summary": "The barriers were compared with published measurements on 249 pairs, whatever face was measured and with a pair's two barriers related by its measured gap, and were 0.45 eV off for electrons and 0.53 for holes (root mean square), with the largest misses on wide gaps. Their differences between two substrates under one metal beat predicting none, though for electrons only narrowly without the gaps of over 5 eV, but those between two metals on one substrate didn't: they were 0.44 eV off against 0.38, though 70% of those measured at 0.2 eV or more had the right sign. The works were compared with those of 62 pairs, mostly from liquid drops on ceramics or glass and then raised by 28% (the median by which the solid metals' calculated surface energies exceed their liquids' measured surface tensions), and were 0.76 J/m² too high on average, most of all on nitrides, SiC and diamond, and their differences were worse than predicting none (1.04 against 0.54 J/m²). The dipole is unchecked. Where two metals' barriers were calculated to differ by 0.65 eV or more, the measured difference was typically a third of that, so a ranking of metals is the calculation's, and may not hold in real contacts. The 25 electron barriers that were calculated at 0.6 eV or less, with 1.5 eV or more for holes, were 0.5 eV too low on average. About a fifth of the library was added after this comparison: most of its magnets, ordered alloys and semimetals, every crystal of over 24 atoms, and those with Pr, Nd or a noble gas. Eleven electron barriers with those metals, seven of them Cr's, were then 0.77 eV off, or 0.43 without Cr on BN, which was 2.2 eV too low. Three more were stopped unfinished.", "properties": {"electron barrier": {"bar": "missed, with an error in a change of substrate of 0.63 eV, against a bar of 0.40 and 1.31 for predicting no change", "least_change_taken_as_resolved": "0.65 eV"}, "hole barrier": {"bar": "missed, with an error in a change of substrate of 0.80 eV, against a bar of 0.40 and 1.71 for predicting no change", "least_change_taken_as_resolved": "0.8 eV"}}, "failed": {"a barrier's change between two metals on one substrate": "an error of 0.44 eV, against a bar of 0.40 and 0.38 for predicting no change", "work of separation": "an error in a change of 1.04 J/m², against a bar of 0.45 and 0.54 for predicting no change"}}, "known_limit": "Against measurements of liquid metals on crystals with a gap, this method's works of separation did worse than predicting no change. They are those of ideal, clean faces, and can be many times the measured ones, above all on diamond, SiC and nitrides.", "warnings": ["Nothing tests how far the two crystals would react in time, or whether this interface could be grown. Other faces, endings or oxygen contents can give very different values."], "caution": "Some of these results are doubtful; see the notes after them.", "substrate": {"formula": "CaAgAs", "space_group": "P-62m", "lattice_lengths_A": [7.18, 7.18, 4.264], "face": "(10-10)", "cells_in_the_ending": 1, "outer_planes_before_relaxing": "Ag, As at 0.5 Å, Ca at 1.0 Å, Ca at 2.1 Å", "on_the_relaxed_bare_face": "each element's outermost atom lies at a depth of 0.0 Å for Ag, 0.2 Å for As and 0.6 Å for Ca", "hse06_gap_eV": 0.06, "r2scan_rvv10_gap_without_spin_orbit_coupling_eV": 0.1, "spin_orbit_coupling_included": true, "bare_ionisation_energy_eV": 3.75, "bare_electron_affinity_eV": 3.69}, "film": {"formula": "AcH2", "space_group": "Fm-3m", "lattice_lengths_A": [5.901, 5.901, 5.901], "face": "(111)", "cells_in_the_ending": 1, "outer_planes_before_relaxing": "H, Ac at 0.9 Å, H at 1.7 Å", "on_the_relaxed_bare_face": "each element's outermost atom lies at a depth of 0.0 Å for H and 0.9 Å for Ac", "note": "The lattice lengths are the unstrained crystal's, and the bare levels the strained film's.", "bare_work_function_eV": 2.27}, "fit": "2 cells of AcH₂(111) on 1 of CaAgAs(10-10), with [10-1] along [0001], in 30.6 Å² and 60 atoms; the film is strained by +2.2% and −0.7% in the plane and +0.0% along its normal", "values": {"electron_barrier_eV": 0.28, "hole_barrier_eV": -0.21, "work_of_separation_J_per_m2": 1.96, "shortest_distance_across_A": 2.53, "interface_dipole_eV": -1.69}, "standard_errors": {"electron_barrier_eV": 0.21, "hole_barrier_eV": 0.21, "interface_dipole_eV": 0.21}, "definitions": {"electron_barrier_eV": "The substrate's conduction edge less the Fermi level.", "hole_barrier_eV": "The Fermi level less the substrate's valence edge.", "work_of_separation_J_per_m2": "The energy to part the interface into two relaxed slabs, with the film still strained.", "shortest_distance_across_A": "The shortest distance between an atom of the substrate and one of the film.", "interface_dipole_eV": "How far joining raises the film's levels against the substrate's, from where a common vacuum level puts them.", "standard_errors": "Rough allowances for tied endings, a field in a slab, charge in r²SCAN's bands or a semimetal's gap on the k-mesh. They aren't statistical, and leave out the method's own error."}, "search": ["the learned potential PET-MAD, with D3's dispersion, relaxed 48 placings of 3 pairs of endings, and has a work of separation of 2.03 J/m² for this one", "CaAgAs ends, before relaxing and in one cell of its face, in Ag, As at 0.5 Å, Ca at 1.0 Å, Ca at 2.1 Å", "AcH₂ ends, before relaxing and in one cell of its face, in H, Ac at 0.9 Å, H at 1.7 Å"], "other_endings": ["in the same DFT with CaAgAs ending in CaAgAs, Ag at 1.6 Å, As at 2.1 Å, Ca at 2.6 Å, which ranks 0.24 J/m² behind: electron barrier 0.07 eV, hole barrier −0.01 eV, dipole −1.07 eV and work of separation 1.72 J/m², with a bare ionisation energy of 3.33 eV for CaAgAs and H–Ca nearest across (its joined cell's furthest atom, of H, moved 1.95 Å; less sure, for charge in r²SCAN's own bands, a negative barrier and a rearranged joined cell)"], "bonding": "shortest distance across 2.53 Å (H–Ca, the film's atom first); contacts within 1.17 times their covalent radii and 0.7 Å of both atoms' shortest: Ac–Ag 9.8 per nm² at 3.14–3.40 Å, Ac–As 9.8 per nm² at 3.36–3.64 Å", "structure": {"cell_A": [[4.264, 0.0, 0.0], [0.0, 7.18, 0.0], [0.0, 0.0, 50.4]], "symbols": "Ca Ag As Ag As Ca Ca As Ag Ca Ag As Ag As Ca Ca As Ag Ca Ag As Ag As Ca Ca As Ag Ca Ag As Ag As Ca Ca As Ag H Ac H H Ac H H Ac H H Ac H H Ac H H Ac H H Ac H H Ac H", "substrate_atoms": 36, "positions_from_the_learned_potential_A": [[4.26, 2.9, 7.18], [2.13, 5.59, 7.35], [0.0, 0.01, 7.09], [2.13, 0.9, 8.64], [2.13, 3.57, 9.1], [4.26, 5.73, 9.69], [4.26, 2.07, 10.74], [2.13, 7.18, 11.26], [2.13, 4.49, 11.75], [0.0, 6.56, 13.3], [2.13, 1.8, 13.3], [0.0, 3.59, 13.3], [2.13, 4.49, 14.85], [2.13, 0.0, 15.37], [0.0, 2.1, 15.87], [0.0, 5.69, 16.94], [2.13, 3.59, 17.44], [2.13, 0.9, 17.97], [0.0, 2.97, 19.52], [2.13, 5.39, 19.52], [0.0, 7.18, 19.52], [2.13, 0.9, 21.07], [2.13, 3.59, 21.59], [0.0, 5.69, 22.09], [0.0, 2.1, 23.16], [2.13, 7.18, 23.66], [2.13, 4.49, 24.18], [0.0, 6.56, 25.7], [2.13, 1.82, 25.7], [0.0, 3.59, 25.72], [2.13, 4.45, 27.25], [2.13, 7.14, 27.74], [4.26, 2.1, 28.23], [4.26, 5.58, 29.34], [2.13, 3.59, 29.88], [2.13, 0.87, 30.18], [2.13, 3.56, 43.31], [2.13, 5.96, 42.56], [4.26, 4.78, 41.75], [2.14, 5.96, 40.07], [0.0, 4.79, 39.19], [2.14, 3.62, 38.41], [4.26, 4.77, 36.69], [2.14, 3.6, 35.88], [2.14, 6.03, 35.1], [2.13, 3.53, 33.35], [2.13, 5.94, 32.62], [0.0, 5.01, 31.8], [4.26, 7.15, 43.31], [4.26, 2.37, 42.56], [2.13, 1.19, 41.75], [0.01, 2.37, 40.07], [2.14, 1.2, 39.19], [0.01, 0.03, 38.41], [2.13, 1.18, 36.69], [0.01, 0.02, 35.91], [0.0, 2.42, 34.98], [4.26, 0.06, 33.36], [0.0, 2.53, 32.31], [2.14, 1.15, 31.99]], "relaxed_positions_A": [[4.26, 2.9, 7.18], [2.13, 5.59, 7.35], [0.0, 0.01, 7.09], [2.13, 0.9, 8.64], [2.13, 3.57, 9.1], [4.26, 5.73, 9.69], [4.26, 2.07, 10.74], [2.13, 7.18, 11.26], [2.13, 4.49, 11.75], [0.0, 6.56, 13.3], [2.13, 1.8, 13.3], [0.0, 3.59, 13.3], [2.13, 4.49, 14.85], [2.13, 0.0, 15.37], [0.0, 2.1, 15.87], [0.0, 5.69, 16.94], [2.13, 3.59, 17.44], [2.13, 0.9, 17.97], [0.0, 2.97, 19.52], [2.13, 5.39, 19.52], [0.0, 7.18, 19.52], [2.13, 0.9, 21.07], [2.13, 3.59, 21.59], [0.0, 5.69, 22.09], [0.0, 2.1, 23.16], [2.13, 7.18, 23.66], [2.13, 4.49, 24.18], [0.0, 6.55, 25.73], [2.13, 1.81, 25.72], [0.0, 3.6, 25.74], [2.13, 4.47, 27.31], [2.13, 7.16, 27.74], [4.26, 2.1, 28.28], [4.26, 5.64, 29.47], [2.13, 3.58, 29.98], [2.13, 0.85, 30.26], [2.13, 3.65, 43.31], [2.13, 6.05, 42.56], [4.26, 4.88, 41.76], [2.14, 6.06, 40.07], [0.0, 4.88, 39.2], [2.14, 3.71, 38.42], [4.26, 4.87, 36.7], [2.13, 3.67, 35.82], [2.13, 6.08, 35.19], [2.13, 3.62, 33.31], [2.13, 6.02, 32.67], [0.0, 5.01, 31.92], [4.26, 7.24, 43.31], [4.26, 2.46, 42.56], [2.13, 1.29, 41.76], [0.01, 2.47, 40.07], [2.14, 1.29, 39.2], [0.01, 0.12, 38.42], [2.13, 1.28, 36.7], [0.0, 0.18, 35.83], [0.0, 2.59, 34.95], [4.27, 0.04, 33.34], [0.0, 2.49, 32.33], [2.13, 1.2, 34.04]], "largest_force_eV_per_A": 0.047}, "notes_on_the_results": {"warnings": ["The Fermi level has reached r²SCAN's own valence band, whose carriers hold it back, so the barriers are less sure. The edges are read just behind the relaxed atoms.", "A negative barrier's size isn't reliable, since the edges were corrected after the charge had settled, and the k-mesh misses the band's extremum. It means that there is little or no barrier, and that the other is about the gap.", "The joined cell has rearranged, moving an atom of H in AcH₂ by 2.4 Å, and another search could end elsewhere.", "In the joined cell, through much of the slab of AcH₂, some distances between neighbours have changed by about 1.0 Å beyond any strain, so it may no longer have the structure that is named.", "The comparison with measurements had no search of the whole zone, and took every spin–orbit shift from r²SCAN, so it doesn't test how the edges of CaAgAs are found here."]}, "run_times": ["structure search with the learned potential PET-MAD and D3 (60 atoms): 141 s on 16 vCPUs (AMD EPYC).", "r²SCAN+rVV10 potentials and edges of a bulk crystal in our DFT code (9 atoms): 6 s on 16 vCPUs (AMD EPYC).", "HSE06 band edges of a bulk crystal in our DFT code (9 atoms): 12 s on 16 vCPUs (AMD EPYC).", "r²SCAN+rVV10 relaxation of a slab in our DFT code, 3 runs (24 to 60 atoms): 58 to 975 s each on 16 vCPUs (AMD EPYC).", "r²SCAN+rVV10 single point of a slab in our DFT code, 3 runs (24 to 60 atoms): 23 to 723 s each on 16 vCPUs (AMD EPYC).", "r²SCAN+rVV10 relaxation of a slab in our DFT code, 2 runs (36 atoms): 42 to 44 s each on 16 vCPUs (AMD EPYC).", "r²SCAN+rVV10 single point of a slab in our DFT code, 2 runs (36 atoms): 60 to 81 s each on 16 vCPUs (AMD EPYC).", "HSE06 band edges of CaAgAs, at listed points and over the zone, in our DFT code (9 atoms): 65 s on 16 vCPUs (Intel Xeon).", "HSE06 band edges of CaAgAs over the zone, without and with spin–orbit coupling, each started from r²SCAN, in our DFT code (9 atoms): 1,268 s on 16 vCPUs (Intel Xeon)."]}